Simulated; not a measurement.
{"series": "Adsorption of GaMe3 on GaN(0001)", "what_changes": "how the surface is ended", "about": "These values are gathered from the members' own records, and the series may have further members that aren't given here. A pair of members is compared in the methods that have both. The methods disagree on it if two put it in opposite orders, each by more than any stated margin, and it's otherwise too close to tell if one is within that margin. Signs are counted likewise. A percentage is null where the mean size is within the margin. Agreement between methods doesn't show that they're right.", "quantities": [{"quantity": "adsorption energy, in eV", "methods_and_checks": ["Plane-wave PAW DFT, with one adsorbate in a periodic slab's cell. A learned potential proposed the poses, r²SCAN+rVV10 relaxed the best, and the other functionals took its lowest structure, which they relaxed again on metals and left as it was elsewhere, so another form may be lower in them. Each value is for the lowest structure found in which the adsorbate stays whole, counted from the clean slab and the free adsorbate, and is negative for binding. A member that reacted in every start, or in effect in its lowest structure, is missing. Reactions weren't searched for and no barrier was calculated, so a member with no remark on a lower product may be only metastable too. Members can also differ in their cell, as each one's coverage shows, and unlike surfaces in their slab's thickness and in how fully they're ended."], "members": [{"member": "GaN(0001), with three Cl for every four top Ga atoms", "note": "1.0 per nm²; C bonded to the surface's Ga at 1.99 Å, with 1 Ga–C bond much stretched, with 3 Ga–Cl bonds of the slab opened; the search also met a lower product of a reaction, at -0.85 eV in r²SCAN+rVV10; its class is unchecked against measurements; its own record has a doubt", "rev-vdW-DF2": -0.46, "RPBE-D3": -0.52, "HSE06-D3": -0.86, "ωB97M-V": -0.82}, {"member": "GaN(0001), with three F for every four top Ga atoms", "note": "1.0 per nm²; Ga bonded to the surface's F at 1.88 Å, with 7 Ga–F bonds of the slab opened; the search also met a lower product of a reaction, at -3.38 eV in r²SCAN+rVV10; its class is unchecked against measurements", "r²SCAN+rVV10": -2.32, "rev-vdW-DF2": -1.78, "RPBE-D3": -1.73, "HSE06-D3": -2.44, "ωB97M-V": -2.15}, {"member": "GaN(0001), with H on three in four of the top Ga atoms", "note": "1.0 per nm²; C bonded to the surface's Ga at 2.22 Å; the search also met a lower product of a reaction, at -2.03 eV in r²SCAN+rVV10; its class is unchecked against measurements", "r²SCAN+rVV10": -1.04, "rev-vdW-DF2": -0.86, "RPBE-D3": -0.85, "HSE06-D3": -1.14, "ωB97M-V": -1.04}, {"member": "GaN(0001), with NH₂ on three in four of the top Ga atoms and NH₃ on the rest", "note": "1.0 per nm²; Ga bonded to the surface's N at 2.30 Å; its class is unchecked against measurements", "r²SCAN+rVV10": -0.82, "rev-vdW-DF2": -0.6, "RPBE-D3": -0.68, "HSE06-D3": -0.81, "ωB97M-V": -0.81}, {"member": "GaN(0001), with OH on three in four of the top Ga atoms and H₂O on the rest", "note": "1.0 per nm²; Ga bonded to the surface's O at 2.18 Å, with 1 O–H bond of the slab opened; counted from a metastable form of the clean slab; its class is unchecked against measurements", "r²SCAN+rVV10": -0.87, "rev-vdW-DF2": -0.66, "RPBE-D3": -0.62, "HSE06-D3": -0.87, "ωB97M-V": -0.83}]}]}